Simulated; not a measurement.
{"material": "Pm-3m SmRh(110) on I4₁/amd HfSiO₄(110)", "family": "metals on semiconductors and insulators", "design": {"substrate": "HfSiO4", "film": "SmRh", "fit": 1}, "method": "One abrupt interface between two stoichiometric slabs in vacuum, at 0 K, with the film strained to the substrate. Indices are on the axes of each space group's standard setting. Each crystal was relaxed beforehand in r²SCAN+rVV10 in VASP. The learned potential PET-MAD ranked its faces and endings, and with D3 chose the arrangement, and but for magnetic metals and some other magnets set the film's thinning and inner displacements and each slab's far face, which DFT holds as they are. r²SCAN+rVV10 in our DFT code (PAW, 480 eV, dipole correction) relaxed up to 6 Å on each side of the interface, and the same atoms of each slab alone, for up to three pairs of endings. The values are those of the pair with the highest work of separation less the cost of its two cuts, which is the potential's less what the bare slabs gain in DFT. Band edges are those of the unstrained bulk crystals in HSE06, plus any spin–orbit shift from r²SCAN in VASP, lined up by the atoms' potentials in each slab's middle, and followed to the interface along any field there.", "check_against_measurements": {"summary": "The barriers were compared with published measurements on 249 pairs, whatever face was measured and with a pair's two barriers related by its measured gap, and were 0.45 eV off for electrons and 0.53 for holes (root mean square), with the largest misses on wide gaps. Their differences between two substrates under one metal beat predicting none, though for electrons only narrowly without the gaps of over 5 eV, but those between two metals on one substrate didn't: they were 0.44 eV off against 0.38, though 70% of those measured at 0.2 eV or more had the right sign. The works were compared with those of 62 pairs, mostly from liquid drops on ceramics or glass and then raised by 28% (the median by which the solid metals' calculated surface energies exceed their liquids' measured surface tensions), and were 0.76 J/m² too high on average, most of all on nitrides, SiC and diamond, and their differences were worse than predicting none (1.04 against 0.54 J/m²). The dipole is unchecked. Where two metals' barriers were calculated to differ by 0.65 eV or more, the measured difference was typically a third of that, so a ranking of metals is the calculation's, and may not hold in real contacts. The 25 electron barriers that were calculated at 0.6 eV or less, with 1.5 eV or more for holes, were 0.5 eV too low on average. About a fifth of the library was added after this comparison: most of its magnets, ordered alloys and semimetals, every crystal of over 24 atoms, and those with Pr, Nd or a noble gas. Eleven electron barriers with those metals, seven of them Cr's, were then 0.77 eV off, or 0.43 without Cr on BN, which was 2.2 eV too low. Three more were stopped unfinished.", "properties": {"electron barrier": {"bar": "missed, with an error in a change of substrate of 0.63 eV, against a bar of 0.40 and 1.31 for predicting no change", "least_change_taken_as_resolved": "0.65 eV"}, "hole barrier": {"bar": "missed, with an error in a change of substrate of 0.80 eV, against a bar of 0.40 and 1.71 for predicting no change", "least_change_taken_as_resolved": "0.8 eV"}}, "failed": {"a barrier's change between two metals on one substrate": "an error of 0.44 eV, against a bar of 0.40 and 0.38 for predicting no change", "work of separation": "an error in a change of 1.04 J/m², against a bar of 0.45 and 0.54 for predicting no change"}}, "warnings": ["The 4f electrons of Sm are held in the core, as for a trivalent atom, by pslibrary's PAW files with an added f projector that was set by agreement with VASP.", "Nothing tests whether the two crystals would react, or whether this interface could be grown. Other faces, endings or oxygen contents can give very different values."], "caution": "Some of these results are doubtful; see the notes after them.", "substrate": {"formula": "HfSiO4", "space_group": "I4_1/amd", "lattice_lengths_A": [6.557, 6.557, 5.963], "face": "(110)", "cells_in_the_ending": 1, "outer_planes_before_relaxing": "O₂, HfSi at 0.9 Å, O₂ at 1.7 Å, O₂ at 2.3 Å", "hse06_gap_eV": 7.29, "r2scan_rvv10_gap_without_spin_orbit_coupling_eV": 6.06, "spin_orbit_coupling_included": true, "bare_ionisation_energy_eV": 9.47, "bare_electron_affinity_eV": 2.18}, "film": {"formula": "SmRh", "space_group": "Pm-3m", "lattice_lengths_A": [3.468, 3.468, 3.468], "face": "(110)", "cells_in_the_ending": 1, "outer_planes_before_relaxing": "SmRh, SmRh at 2.5 Å", "note": "The lattice lengths are the unstrained crystal's, and the bare levels the strained film's.", "bare_work_function_eV": 3.57}, "fit": "5 cells of SmRh(110) on 3 of HfSiO₄(110), with [1-1-1] along [001], in 82.9 Å² and 194 atoms; the film is strained by +2.4% and −4.7% in the plane and +0.9% along its normal", "values": {"electron_barrier_eV": 2.32, "hole_barrier_eV": 4.97, "work_of_separation_J_per_m2": 1.66, "shortest_distance_across_A": 2.25, "interface_dipole_eV": -0.93}, "standard_errors": {}, "definitions": {"electron_barrier_eV": "The substrate's conduction edge less the Fermi level.", "hole_barrier_eV": "The Fermi level less the substrate's valence edge.", "work_of_separation_J_per_m2": "The energy to part the interface into two relaxed slabs, with the film still strained.", "shortest_distance_across_A": "The shortest distance between an atom of the substrate and one of the film.", "interface_dipole_eV": "How far joining raises the film's levels against the substrate's, from where a common vacuum level puts them."}, "search": ["the learned potential PET-MAD, with D3's dispersion, relaxed 32 placings, and has a work of separation of 1.81 J/m² for this one", "HfSiO₄ ends, before relaxing and in one cell of its face, in O₂, HfSi at 0.9 Å, O₂ at 1.7 Å, O₂ at 2.3 Å", "SmRh ends, before relaxing and in one cell of its face, in SmRh, SmRh at 2.5 Å", "the potential has no spin, and was given Y in place of Sm"], "other_endings": [], "bonding": "shortest distance across 2.25 Å (Sm–O, the film's atom first); contacts within 1.17 times their covalent radii and 0.7 Å of both atoms' shortest: Sm–O 9.6 per nm² at 2.25–2.81 Å, Rh–Hf 4.8 per nm² at 2.93–3.48 Å, Sm–Si 1.2 per nm² at 3.04 Å", "structure": {"cell_A": [[3.225, 5.015, 0.0], [-13.312, 5.015, 0.0], [0.0, 0.0, 43.2]], "symbols": "O O Hf Si O O O O Hf Si O O O O Hf Si O O O O Hf Si O O O O Hf Si O O O O Hf Si O O O O Hf Si O O O O Hf Si O O O O Hf Si O O O O Hf Si O O O O Hf Si O O O O Hf Si O O O O Hf Si O O O O Hf Si O O O O Hf Si O O O O Hf Si O O O O Hf Si O O O O Hf Si O O O O Hf Si O O O O Hf Si O O O O Hf Si O O O O Hf Si O O O O Hf Si O O O O Hf Si O O Sm Rh Sm Rh Sm Rh Sm Rh Sm Rh Sm Rh Sm Rh Sm Rh Sm Rh Sm Rh Sm Rh Sm Rh Sm Rh Sm Rh Sm Rh Sm Rh Sm Rh Sm Rh Sm Rh Sm Rh Sm Rh Sm Rh Sm Rh Sm Rh Sm Rh", "substrate_atoms": 144, "positions_from_the_learned_potential_A": [[-3.63, 6.09, 6.82], [-8.72, 8.94, 6.81], [-5.05, 5.01, 7.87], [-3.43, 7.52, 7.61], [-4.78, 7.23, 8.56], [-7.61, 7.83, 8.58], [-6.48, 5.44, 9.25], [-9.13, 4.59, 9.26], [-6.19, 7.52, 10.07], [-2.29, 5.02, 10.11], [-7.93, 6.38, 10.96], [-7.66, 3.65, 10.96], [-7.19, 8.67, 11.55], [-5.18, 6.38, 11.55], [-6.66, 2.51, 12.42], [-5.04, 5.02, 12.42], [-11.86, 4.57, 13.27], [-3.74, 5.46, 13.27], [-4.88, 7.96, 13.88], [-7.49, 7.08, 13.88], [-2.29, 5.02, 14.73], [-6.19, 7.52, 14.73], [-9.55, 3.88, 15.59], [-6.05, 6.15, 15.59], [-3.29, 6.15, 16.19], [-9.08, 8.89, 16.19], [-5.04, 5.02, 17.05], [-6.66, 2.51, 17.05], [-4.74, 7.08, 17.91], [-7.64, 7.96, 17.91], [-6.5, 5.46, 18.51], [-9.1, 4.57, 18.51], [-6.19, 7.52, 19.37], [-2.29, 5.02, 19.37], [-7.94, 6.37, 20.27], [-7.67, 3.66, 20.25], [-7.19, 8.67, 20.92], [-5.19, 6.39, 20.87], [-6.66, 2.52, 21.66], [-5.04, 5.02, 21.72], [-11.84, 4.57, 22.69], [-3.73, 5.47, 22.57], [-4.84, 8.02, 23.16], [-7.52, 7.1, 23.21], [-7.72, 5.04, 24.07], [-6.15, 7.54, 23.96], [-9.45, 3.81, 24.96], [-5.96, 6.15, 24.78], [-9.14, 6.09, 6.82], [-0.93, 3.93, 6.81], [-10.56, 5.01, 7.87], [-8.94, 7.52, 7.61], [-10.29, 7.23, 8.56], [0.19, 2.81, 8.58], [-11.99, 5.44, 9.25], [1.9, 4.59, 9.26], [1.61, 2.51, 10.07], [-7.8, 5.02, 10.11], [-0.13, 1.36, 10.96], [-9.95, 8.67, 10.96], [0.61, 3.65, 11.55], [-10.69, 6.38, 11.55], [-8.94, 7.52, 12.42], [-10.56, 5.02, 12.42], [-0.84, 4.57, 13.27], [-9.25, 5.46, 13.27], [-10.4, 7.96, 13.88], [0.31, 2.07, 13.88], [-7.8, 5.02, 14.73], [1.61, 2.51, 14.73], [1.47, 3.88, 15.59], [-11.56, 6.15, 15.59], [-8.8, 6.15, 16.19], [-1.28, 3.88, 16.19], [-10.56, 5.02, 17.05], [-8.94, 7.52, 17.05], [-10.25, 7.08, 17.91], [0.16, 2.95, 17.91], [-12.01, 5.46, 18.51], [1.92, 4.57, 18.51], [1.61, 2.51, 19.37], [-7.8, 5.02, 19.37], [-0.14, 1.35, 20.25], [-9.95, 8.68, 20.27], [0.61, 3.64, 20.88], [-10.7, 6.38, 20.92], [-8.95, 7.52, 21.69], [-10.55, 5.01, 21.79], [-0.85, 4.56, 22.58], [-9.27, 5.46, 22.69], [-10.39, 7.96, 23.2], [0.26, 2.0, 23.19], [3.15, 4.99, 24.06], [1.58, 2.49, 23.99], [1.41, 3.87, 24.83], [-11.59, 6.22, 25.0], [-1.34, 1.08, 6.82], [-6.44, 3.93, 6.81], [0.47, 5.01, 7.87], [-1.14, 2.51, 7.61], [-2.49, 2.21, 8.56], [-5.32, 2.81, 8.58], [-0.97, 5.44, 9.25], [-3.61, 4.59, 9.26], [-3.9, 2.51, 10.07], [-0.0, 0.0, 10.11], [-2.42, 6.38, 10.96], [-2.15, 3.65, 10.96], [-4.91, 3.65, 11.55], [-2.89, 1.36, 11.55], [-1.14, 2.51, 12.42], [0.47, 5.02, 12.42], [-6.35, 4.57, 13.27], [1.77, 5.46, 13.27], [-2.6, 2.95, 13.88], [-5.2, 2.07, 13.88], [3.22, 5.02, 14.73], [-3.9, 2.51, 14.73], [-4.04, 3.88, 15.59], [-0.54, 6.15, 15.59], [-1.0, 1.14, 16.19], [-6.8, 3.88, 16.19], [0.47, 5.02, 17.05], [-1.14, 2.51, 17.05], [-2.45, 2.07, 17.91], [-5.35, 2.95, 17.91], [-0.98, 5.46, 18.51], [-3.59, 4.57, 18.51], [-3.9, 2.51, 19.37], [3.22, 5.02, 19.37], [-2.42, 6.37, 20.25], [-2.15, 3.66, 20.25], [-4.9, 3.65, 20.87], [-2.9, 1.36, 20.87], [-1.15, 2.5, 21.67], [0.46, 5.01, 21.72], [-6.32, 4.59, 22.6], [1.74, 5.45, 22.62], [-2.56, 2.95, 23.16], [-5.25, 2.06, 23.16], [-2.3, 5.01, 24.0], [-3.91, 2.51, 23.94], [-4.06, 3.92, 24.72], [-0.54, 6.11, 24.73], [-4.48, 3.94, 36.39], [-1.5, 3.44, 36.2], [-2.18, 4.95, 33.99], [-3.79, 2.44, 34.07], [-4.48, 3.94, 31.61], [-1.49, 3.44, 31.61], [-2.16, 4.95, 29.23], [-3.78, 2.43, 29.21], [-4.45, 4.02, 26.86], [-1.53, 3.4, 27.02], [0.12, 5.95, 36.39], [-0.13, 0.43, 36.2], [-0.81, 1.94, 33.99], [0.8, 4.44, 34.07], [0.12, 5.95, 31.61], [-0.12, 0.43, 31.61], [-0.81, 1.94, 29.24], [0.84, 4.44, 29.26], [0.15, 5.87, 26.78], [-0.13, 0.48, 26.85], [1.49, 2.94, 36.39], [-8.84, 7.45, 36.2], [-9.52, 8.96, 33.99], [-11.13, 6.45, 34.07], [1.49, 2.94, 31.61], [-8.83, 7.45, 31.61], [-9.47, 8.96, 29.22], [-11.12, 6.42, 29.23], [1.57, 2.96, 26.91], [-8.81, 7.4, 26.97], [-10.45, 4.94, 36.39], [-7.47, 4.44, 36.2], [-8.15, 5.95, 33.99], [-6.54, 8.45, 34.07], [-10.45, 4.94, 31.61], [-7.46, 4.44, 31.61], [-8.19, 5.93, 29.22], [-6.56, 8.48, 29.22], [-10.49, 4.96, 26.6], [-7.46, 4.44, 26.86], [-5.85, 6.95, 36.39], [-2.87, 6.45, 36.2], [-6.78, 2.94, 33.99], [-5.16, 5.45, 34.07], [-5.85, 6.95, 31.61], [-2.86, 6.45, 31.61], [-6.77, 2.94, 29.23], [-5.18, 5.46, 29.27], [-5.88, 6.96, 26.89], [-2.83, 6.48, 27.0]], "relaxed_positions_A": [[-3.63, 6.09, 6.82], [-8.72, 8.94, 6.81], [-5.05, 5.01, 7.87], [-3.43, 7.52, 7.61], [-4.78, 7.23, 8.56], [-7.61, 7.83, 8.58], [-6.48, 5.44, 9.25], [-9.13, 4.59, 9.26], [-6.19, 7.52, 10.07], [-2.29, 5.02, 10.11], [-7.93, 6.38, 10.96], [-7.66, 3.65, 10.96], [-7.19, 8.67, 11.55], [-5.18, 6.38, 11.55], [-6.66, 2.51, 12.42], [-5.04, 5.02, 12.42], [-11.86, 4.57, 13.27], [-3.74, 5.46, 13.27], [-4.88, 7.96, 13.88], [-7.49, 7.08, 13.88], [-2.29, 5.02, 14.73], [-6.19, 7.52, 14.73], [-9.55, 3.88, 15.59], [-6.05, 6.15, 15.59], [-3.29, 6.15, 16.19], [-9.08, 8.89, 16.19], [-5.04, 5.02, 17.05], [-6.66, 2.51, 17.05], [-4.74, 7.08, 17.91], [-7.64, 7.96, 17.91], [-6.5, 5.46, 18.51], [-9.1, 4.57, 18.51], [-6.19, 7.52, 19.37], [-2.29, 5.02, 19.37], [-7.94, 6.38, 20.23], [-7.66, 3.65, 20.22], [-7.18, 8.67, 20.87], [-5.2, 6.38, 20.85], [-6.65, 2.51, 21.67], [-5.03, 5.02, 21.71], [-11.85, 4.56, 22.63], [-3.73, 5.48, 22.56], [-4.86, 8.01, 23.12], [-7.52, 7.08, 23.14], [-7.74, 5.02, 24.06], [-6.18, 7.54, 23.93], [-9.5, 3.85, 24.87], [-6.02, 6.16, 24.76], [-9.14, 6.09, 6.82], [-0.93, 3.93, 6.81], [-10.56, 5.01, 7.87], [-8.94, 7.52, 7.61], [-10.29, 7.23, 8.56], [0.19, 2.81, 8.58], [-11.99, 5.44, 9.25], [1.9, 4.59, 9.26], [1.61, 2.51, 10.07], [-7.8, 5.02, 10.11], [-0.13, 1.36, 10.96], [-9.95, 8.67, 10.96], [0.61, 3.65, 11.55], [-10.69, 6.38, 11.55], [-8.94, 7.52, 12.42], [-10.56, 5.02, 12.42], [-0.84, 4.57, 13.27], [-9.25, 5.46, 13.27], [-10.4, 7.96, 13.88], [0.31, 2.07, 13.88], [-7.8, 5.02, 14.73], [1.61, 2.51, 14.73], [1.47, 3.88, 15.59], [-11.56, 6.15, 15.59], [-8.8, 6.15, 16.19], [-1.28, 3.88, 16.19], [-10.56, 5.02, 17.05], [-8.94, 7.52, 17.05], [-10.25, 7.08, 17.91], [0.16, 2.95, 17.91], [-12.01, 5.46, 18.51], [1.92, 4.57, 18.51], [1.61, 2.51, 19.37], [-7.8, 5.02, 19.37], [-0.14, 1.37, 20.22], [-9.94, 8.66, 20.23], [0.62, 3.65, 20.85], [-10.71, 6.37, 20.87], [-8.95, 7.52, 21.69], [-10.55, 5.02, 21.75], [-0.85, 4.55, 22.56], [-9.26, 5.47, 22.62], [-10.37, 7.97, 23.15], [0.28, 2.02, 23.14], [3.17, 5.01, 24.06], [1.61, 2.49, 23.95], [1.45, 3.87, 24.79], [-11.59, 6.18, 24.89], [-1.34, 1.08, 6.82], [-6.44, 3.93, 6.81], [0.47, 5.01, 7.87], [-1.14, 2.51, 7.61], [-2.49, 2.21, 8.56], [-5.32, 2.81, 8.58], [-0.97, 5.44, 9.25], [-3.61, 4.59, 9.26], [-3.9, 2.51, 10.07], [-0.0, 0.0, 10.11], [-2.42, 6.38, 10.96], [-2.15, 3.65, 10.96], [-4.91, 3.65, 11.55], [-2.89, 1.36, 11.55], [-1.14, 2.51, 12.42], [0.47, 5.02, 12.42], [-6.35, 4.57, 13.27], [1.77, 5.46, 13.27], [-2.6, 2.95, 13.88], [-5.2, 2.07, 13.88], [3.22, 5.02, 14.73], [-3.9, 2.51, 14.73], [-4.04, 3.88, 15.59], [-0.54, 6.15, 15.59], [-1.0, 1.14, 16.19], [-6.8, 3.88, 16.19], [0.47, 5.02, 17.05], [-1.14, 2.51, 17.05], [-2.45, 2.07, 17.91], [-5.35, 2.95, 17.91], [-0.98, 5.46, 18.51], [-3.59, 4.57, 18.51], [-3.9, 2.51, 19.37], [3.22, 5.02, 19.37], [-2.43, 6.39, 20.22], [-2.14, 3.64, 20.22], [-4.89, 3.66, 20.84], [-2.91, 1.36, 20.85], [-1.14, 2.5, 21.68], [0.46, 5.01, 21.72], [-6.33, 4.56, 22.58], [1.75, 5.47, 22.59], [-2.56, 2.95, 23.13], [-5.24, 2.06, 23.13], [-2.29, 5.02, 24.03], [-3.9, 2.5, 23.93], [-4.05, 3.91, 24.71], [-0.52, 6.11, 24.7], [-4.54, 3.95, 36.63], [-1.57, 3.45, 36.44], [-2.24, 4.95, 34.23], [-3.86, 2.44, 34.31], [-4.54, 3.95, 31.85], [-1.56, 3.45, 31.85], [-2.24, 4.95, 29.34], [-3.85, 2.44, 29.38], [-4.59, 3.98, 26.89], [-1.59, 3.44, 27.05], [0.05, 5.96, 36.63], [-0.19, 0.44, 36.44], [-0.87, 1.94, 34.23], [0.74, 4.45, 34.31], [0.06, 5.96, 31.85], [-0.18, 0.44, 31.85], [-0.88, 1.94, 29.39], [0.77, 4.43, 29.42], [0.1, 5.91, 26.86], [-0.22, 0.43, 26.95], [1.43, 2.95, 36.63], [-8.91, 7.46, 36.44], [-9.59, 8.97, 34.23], [-11.2, 6.46, 34.31], [1.43, 2.95, 31.85], [-8.9, 7.46, 31.85], [-9.55, 8.97, 29.34], [-11.2, 6.44, 29.37], [1.41, 2.93, 26.95], [-8.9, 7.47, 27.03], [-10.51, 4.95, 36.63], [-7.54, 4.45, 36.44], [-8.21, 5.96, 34.23], [-6.6, 8.46, 34.31], [-10.51, 4.95, 31.85], [-7.52, 4.45, 31.85], [-8.24, 5.96, 29.33], [-6.6, 8.49, 29.36], [-10.53, 4.97, 26.65], [-7.5, 4.49, 26.96], [-5.92, 6.96, 36.63], [-2.94, 6.45, 36.44], [-6.84, 2.95, 34.23], [-5.23, 5.45, 34.31], [-5.91, 6.96, 31.85], [-2.93, 6.46, 31.85], [-6.83, 2.95, 29.4], [-5.25, 5.47, 29.42], [-5.86, 7.0, 26.93], [-2.9, 6.44, 27.04]], "largest_force_eV_per_A": 0.051}, "notes_on_the_results": {"known_limit": "Against measurements of liquid metals on crystals with a gap, this method's works of separation did worse than predicting no change. They are those of ideal, clean faces, and can be many times the measured ones, above all on diamond, SiC and nitrides. Where our DFT code holds a lanthanide's 4f shell in the core, it uses pslibrary's PAW files with an added f projector. That projector was set by agreement with VASP, so a repeat in VASP isn't wholly independent. "}, "run_times": ["structure search with the learned potential PET-MAD and D3 (194 atoms): 722 s on 16 vCPUs (AMD EPYC).", "r²SCAN+rVV10 potentials and edges of a bulk crystal in our DFT code (12 atoms): 7 s on 16 vCPUs (AMD EPYC).", "HSE06 band edges of a bulk crystal in our DFT code (12 atoms): 29 s on 16 vCPUs (Intel Xeon).", "r²SCAN+rVV10 relaxation of a slab in our DFT code, 3 runs (50 to 194 atoms): 62 to 1,928 s each on 16 vCPUs (AMD EPYC, Intel Xeon).", "r²SCAN+rVV10 single point of a slab in our DFT code, 3 runs (50 to 194 atoms): 44 to 429 s each on 16 vCPUs (AMD EPYC, Intel Xeon)."]}